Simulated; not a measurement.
{"reaction": "NbH3Cp2 + N2H4 → NbH3(NH2NH)Cp + CpH", "what": "Protolysis in the gas: the NH2NH of N2H4 takes the place of Cp on Nb, and that leaves with its H.", "abbreviations": {"CpH": "cyclopentadiene, C5H6", "Cp": "cyclopentadienyl, C5H5"}, "about": "One reaction of two uncharged molecules in the gas. The first is a precursor for atomic layer or chemical vapour deposition, a fragment of one or the product of its earlier exchanges, and the other a co-reactant, etchant, by-product or radical that it may meet. Such reactions run where doses overlap, and are only analogues of those on a surface. The reaction was listed by rule, so the same pair may react faster in another way, and its molecules may never have been made. Each is taken as a monomer, though some, such as BH3 and many of Al's, dimerise. Formulas show which atoms are joined, and no multiple bonds.", "method": {"program": "PySCF 2.15.1, in Gaussian basis sets with density fitting. Elements beyond Kr have scalar-relativistic core potentials, and lighter ones no relativity.", "search": "The learned potential OrbMol-v2 searched each molecule's shapes, conformers and spins. It sought the path from random guesses with the bonds half made, and by drawing the free molecules together, and followed each saddle down on both sides. Isomers of one complex are taken to interconvert freely.", "structures": "The lowest few forms of each molecule and the lowest path's saddles were relaxed in ωB97X-D3(BJ), in def2-TZVP with def2-SVP on C and H. So were that path's intermediates, and the reactants' complex and the deepest one where the potential binds them by over 34 kJ/mol, in one whole spin. That functional also gave the harmonic vibrations (by finite differences), the dipoles, the Mayer bond orders and the Hirshfeld charges, whose free atoms are spherical, spin-restricted Hartree–Fock ones.", "energies": "Single points on those structures in def2-TZVPD, with no counterpoise correction. ωB97M-V is the main method, and each molecule has the spin that is lowest in it. Open shells are unrestricted, and so is a singlet saddle, pair's complex or molecule with a partly filled d shell, where ωB97X-D3(BJ) finds that lower. Those states were tested for stability only in that functional, from which the others start. The d⁰ molecules of Cr, Ru and Os were tested too, unless a doubt says otherwise, but are taken as open shells only where all four functionals prefer that by 8 kJ/mol or more, since exact exchange favours it. Other singlet molecules are restricted and untested. r²SCAN has no exact exchange, and usually puts barriers too low. Spin–orbit coupling is left out, but for the levels of free O, OH and halogen atoms, which are from separate first-order PBE0 runs in our DFT code.", "thermal_terms": "Ideal gases at 1 bar, of rigid rotors with unscaled harmonic vibrations, each in one conformer. The entropy of modes under about 100 cm⁻¹ is damped by Grimme's formula. All the methods share these terms.", "rates": "Transition-state theory from the free reactants over each saddle, with Eckart's tunnelling. That is in series with their meeting, as hard spheres 5 Å across, and with the products' parting, by detailed balance with such a meeting (or for a single product, with its falling apart at kT/h). They're forward rates, in the limit of high pressure, with any complex in a steady state. An error of 10 kJ/mol changes one eightfold at 300 °C. The shared entropies' error can be tenfold too, and isn't in the spread."}, "known_errors": ["Against measurements on small molecules, ωB97M-V missed three of our five marks. Its reaction enthalpies are off by 7 kJ/mol on average (8%) in 27 cases with no transition metal, which passed, and by 20 (24%) in 14 with one, which missed. Its 16 rates of abstraction are off threefold on average, which passed. Its 12 other rates are off twentyfold, and their changes between like cases by 106%, which missed. The worst are its only two of transition metals: Ti(NMe2)4 with NH3 is ten million times too slow, for no known reason, and Fe(CO)4 with H2, which changes spin, 20,000 times too fast. Its 20 activation energies are off by 7 kJ/mol (42%), which missed. In that order CCSD(T), which lacks that Ti case, is off by 6%, 16%, elevenfold, eightfold and 21%. Four more cases have no calculated rate. Nearly all the rates are of silanes and germanes, and none is of Mo, W, Ru, Rh or Ir, nor of an exchange between centres, a silylation, an addition to an oxo or a transfer of O.", "In 47 random cases with a rate, most of them small, a separate search from other random starts gave one over ten times higher in 1 (2%), by 300,000 times, and over ten times lower in 2.", "DFT refines only the potential's lowest saddle for a stage, unless that fails. "], "molecules": {"NbH3Cp2": {"spin": "singlet", "reacting_bonds": ["Nb–C 2.37 Å, order 0.43; summed over that group's 5 donor atoms, 2.02"], "charges_e": ["Nb +0.41"], "dipole_D": 2.47, "symmetry_number": 2}, "N2H4": {"spin": "singlet", "reacting_bonds": ["H–N 1.02 Å, order 0.99"], "dipole_D": 2.04, "symmetry_number": 2}, "NbH3(NH2NH)Cp": {"spin": "singlet", "reacting_bonds": ["Nb–N 1.99 Å, order 0.77; summed over that group's 2 donor atoms, 1.21"], "charges_e": ["Nb +0.47"], "dipole_D": 3.41, "symmetry_number": 1}, "CpH": {"spin": "singlet", "reacting_bonds": ["H–C 1.11 Å, order 0.92"], "dipole_D": 0.49, "symmetry_number": 2}}, "reaction_enthalpy_at_298_K_kJ_mol": {"ωB97M-V": 109.3, "PW6B95-D3(BJ)": 119.7, "PBE0-D3(BJ)": 116.4, "r²SCAN-D4": 99.2, "range": "20.5 kJ/mol, 18% of their mean size", "signs": "agree"}, "of_which_zero_point_kJ_mol": -8.3, "reaction_entropy_at_298_K_J_mol_K": 26.0, "ωB97M-V_reaction_free_energy_at_1_bar_kJ_mol": {"100 °C": 99.5, "200 °C": 96.6, "300 °C": 93.7, "400 °C": 90.7}, "paths": [{"whole_spin": "singlet", "tries": 216, "path": "The lowest found. A lower one may exist.", "stages": [{"saddle_between": "the reactants' complex and the products' complex, by descents on the potential, whose saddle is like this one", "imaginary_mode_cm-1": "1123i", "enthalpy_over_the_free_reactants_at_298_K_kJ_mol": {"ωB97M-V": 133.5, "PW6B95-D3(BJ)": 132.3, "PBE0-D3(BJ)": 118.2, "r²SCAN-D4": 99.6, "range": "33.9 kJ/mol, 28% of their mean size", "signs": "agree"}, "of_which_zero_point_kJ_mol": -8.7, "entropy_at_298_K_J_mol_K": -167.2, "parting": ["Nb–C 2.89 Å, order 0.24; summed over that group's 5 donor atoms, 0.41", "H–N 1.43 Å, order 0.29"], "forming": ["Nb–N 2.15 Å, order 0.59; summed over that group's 2 donor atoms, 1.09", "H–C 1.31 Å, order 0.58"], "charge_on_the_first_reactants_atoms_e": -0.15, "structure_Å": "Nb 0.00 0.00 0.00; C 0.30 1.85 3.59; H 0.68 2.82 3.93; C 1.04 0.74 3.28; H 2.13 0.66 3.29; C 0.14 -0.32 2.87; H 0.45 -1.34 2.65; C -1.16 0.15 3.00; H -2.08 -0.42 2.82; C -1.12 1.56 3.32; H -1.94 2.08 3.81; C -1.32 -1.12 -1.62; H -1.66 -0.61 -2.52; C -0.10 -1.84 -1.49; H 0.65 -1.98 -2.27; C -0.05 -2.39 -0.18; H 0.74 -3.01 0.23; C -1.24 -2.00 0.49; H -1.50 -2.25 1.52; C -2.02 -1.21 -0.39; H -2.98 -0.74 -0.16; H 1.55 -0.59 0.54; H -0.15 0.89 -1.48; H 1.34 -0.01 -1.07; N 0.60 2.05 0.51; H 1.03 2.30 1.40; H 0.88 2.65 -0.25; N -0.81 1.88 0.66; H -1.32 2.53 0.07; H -1.11 1.89 2.05"}]}], "rates": {"°C": [100, 200, 300, 400], "log10_rate_constant_cm3_per_molecule_and_s": {"ωB97M-V": [-33.5, -29.5, -26.9, -24.9], "PW6B95-D3(BJ)": [-33.4, -29.4, -26.7, -24.8], "PBE0-D3(BJ)": [-31.5, -27.9, -25.5, -23.8], "r²SCAN-D4": [-29.0, -25.9, -23.9, -22.4], "range": [4.5, 3.6, 3.0, 2.5]}, "ωB97M-V_log10_chance_per_collision": [-24.1, -20.2, -17.6, -15.7], "ωB97M-V_limited_at_300_°C_by": "a saddle", "ωB97M-V_tunnelling_factor_at_the_highest_saddle": [2.3, 1.7, 1.4, 1.3]}, "run_times": ["search over shapes, conformers and spins, with the learned potential OrbMol-v2, 4 runs (6 to 24 atoms): 16 to 170 s each on 4 vCPUs (AMD EPYC).", "ωB97X-D3(BJ) relaxations and vibrations, and single points in four functionals, in PySCF, 2 runs (19 to 24 atoms): 1,270 to 2,038 s each on 8 vCPUs (AMD EPYC).", "ωB97X-D3(BJ) relaxations and vibrations, and single points in four functionals, in PySCF, 2 runs (6 to 11 atoms): 35 to 154 s each on 4 vCPUs (AMD EPYC).", "search for a reaction's path, with the learned potential OrbMol-v2, 2 runs (30 atoms): 1,778 to 2,804 s each on 16 vCPUs (AMD EPYC, Intel Xeon).", "ωB97X-D3(BJ) saddle search and vibrations, and single points in four functionals, in PySCF (30 atoms): 1,722 s on 16 vCPUs (AMD EPYC)."]}